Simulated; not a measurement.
{"capacitor": "A film of polar (Pca2₁) Hf₀.₅Zr₀.₅O₂ (001), 8 cation planes thick, at the polar bulk's lattice, between Pd(110) electrodes, polarised upwards, with one O moved from the film's outermost layer into the electrode at the top face", "model": "It's a periodic stack at 0 K, which starts as one domain with abrupt, coherent interfaces, though the search may move their outermost anions. One slab of the electrode joins the film's top to the next image's bottom, which shorts the capacitor. The cell's area is 79.2 Å², each plane has 6 of the film's cations, and the electrodes are strained onto it. The alloy is one ordered arrangement, with the same composition in every layer, so its gap can differ from a random alloy's. Unless a change is named, the film starts stoichiometric, with each face ending in half of a plane of O, one for each outermost cation. Polarisation is counted from the cubic fluorite's, with every O kept between its two planes of cations.", "method": "Plane-wave PAW DFT in VASP 6.6.1 at 520 eV, with 2 irreducible k-points, Gaussian smearing of 0.15 eV and no spin. For each face the learned potential PET-MAD proposed structures, from a basin-hopping search of the registry and the outermost atoms' places, at one orientation of the electrode. Where it found several low ones, they were ranked by three DFT steps each, in a film of 6 cation planes whose middle was held as in the bulk. The whole stack's atoms and its third cell vector were then relaxed in r²SCAN+rVV10, with PET-MAD proposing the steps. Every other method is a single point on that structure. In that relaxed stack PET-MAD tried 18 anions to take and 24 places for the atom. After three DFT steps its best starts had -0.49 eV (where the defect left its sort of site), -0.34 eV (where the defect left its sort of site) and 0.00 eV over the one that was relaxed in r²SCAN+rVV10, as a neutral cell. The defect repeats every 79 Å² (1.3×10¹⁴ cm⁻²), with its nearest image 5.2 Å away. A defect can trade electrons with the electrodes, and a charged one is then a sheet of charge, which can cost more than a dilute one would. No atom enters or leaves the cell. Where atoms took each other's sites, the defect is given where it ended. The emptied site is carried with the cation planes beside it. The bands' shifts are those of the electrostatic potential at the cations. A barrier is the distance from the Fermi level to the film's band edge, extrapolated to its outermost cations along the straight line of the electrostatic potential at its middle's atoms, whose slope is the field. In a polar (001) fluorite that line is fitted with a tail from each face, which falls to 31% a plane, so its field is the one that the middle would have without the faces' distortions. r²SCAN+rVV10's edges are those of a crystal that repeats the film's middle, on a Γ-centred mesh and without spin–orbit coupling. A layer's offset is null where it lacks a fifth or more of the bulk's anions. The outermost layer has the O on both sides of the outermost cations.", "known_errors": "Against measurements of which electrode takes more oxygen from Hf₀.₅Zr₀.₅O₂, three of four pairs are in the right order, which just misses our mark. TiN rightly comes before RuO₂, Mo and Pt, but W wrongly comes after Pt, by 0.3 eV (9%). Faces of nearly the same energy can have very different barriers, and the search can miss a lower one. Between HfO₂, Hf₀.₅Zr₀.₅O₂ and ZrO₂ on one electrode, beyond the usual shift between those films, 30% of the barriers differed by over 0.25 eV (14% of their mean), and the worst by 2.5 eV, which can reverse the change on switching. So such a difference may come from the face that was found, and not from the film or electrode.", "numerical_checks": "The relaxation took 11 DFT points, and left a largest force of 0.018 eV/Å. A single point with spin, repeated with a tighter tolerance as it hadn't settled, ended with moments of up to 0.22 µB, on Pd, and an energy 0.022 eV a cell lower.", "doubts": ["Some of these results are doubtful; see the notes after them."], "the_film's_bulk": {"lattice": "stress-free", "atoms_in_its_cell": 12, "that_cell's_r²SCAN+rVV10_edges_A": [5.245, 5.035, 5.057], "angles_deg": [90.0, 90.0, 90.0], "gaps_eV": {"r²SCAN+rVV10": 4.59, "PBEsol": 4.03, "LDA": 3.97, "RPBE": 4.14, "TASK": 5.33, "HSE06": 5.75}, "the_polar_phase's_r²SCAN+rVV10_polarisation_across_the_film_uC_per_cm2": 54.7, "its_PBEsol_optical_permittivity": 5.22}, "the_electrodes": {"crystal": "fcc Pd", "face": "Pd(110)", "r²SCAN+rVV10_bulk_a_b_c_A": [3.899, 3.899, 3.899], "principal_strains_to_fit_the_film_percent": [-3.1, -4.9], "atomic_planes": 7, "atoms_in_its_first_plane": {"Pd": 8}}, "energy_to_make_it_eV": {"r²SCAN+rVV10": 3.51, "PBEsol": 3.46, "LDA": 3.51, "RPBE": 3.24, "the_methods_agree_in_sign": "yes", "PBEsol_on_a_finer_k-mesh": 3.41, "r²SCAN+rVV10_with_spin": 3.58}, "without_the_defect": {"outcome": "It stays polar, with 108% of the bulk's polarisation across its middle.", "r²SCAN+rVV10_barriers_at_the_bottom_and_top_eV": {"for_electrons": [2.54, 3.02], "for_holes": [2.06, 1.59]}, "r²SCAN+rVV10_upward_field_MV_per_cm": 2.7}, "r²SCAN+rVV10_surroundings": {"the_emptied_site": {"height_above_the_bottom_cation_plane_A": 18.2, "its_nearest_atoms_before_A": "Hf 2.01; Zr 2.02; Pd 2.25; O 2.77; O 2.79; O 2.79; O 2.86; O 2.91", "and_after_A": "Hf 1.91; O 1.92; Pd 2.05; Zr 2.09; Pd 2.26; O 2.36; O 2.94"}, "the_moved_or_added_atom": {"height_above_the_bottom_cation_plane_A": 20.61, "its_nearest_atoms_A": "Pd 2.02; Pd 2.08; Pd 2.12; Pd 2.14; Pd 2.34; Pd 2.93", "Bader_charge_e": -0.84, "depth_past_the_electrode's_first_plane_of_metal_A": 0.88}, "electrons_that_the_electrode's_own_atoms_gain_at_the_bottom_and_top_by_Bader": [0.09, -0.19], "cation_planes_from_the_bottom": {"height_A": [0.0, 2.5, 5.04, 7.57, 10.1, 12.62, 15.13, 17.54], "cations'_offset_above_their_layer's_anions_A": [null, 0.28, 0.29, 0.29, 0.29, 0.3, 0.31, null], "that_offset_in_the_bulk_A": [0.29, 0.29, 0.29, 0.29, 0.29, 0.29, 0.29, 0.29], "states_at_the_Fermi_level_per_eV_and_cation": [0.031, 0.0022, 0.00015, 1.3e-05, 2.8e-05, 0.00037, 0.004, 0.061], "cations'_mean_Bader_charge_e": [2.61, 2.67, 2.67, 2.67, 2.67, 2.67, 2.66, 2.44], "that_offset_without_the_defect_A": [null, 0.31, 0.31, 0.31, 0.32, 0.32, 0.35, null], "the_defect's_shift_of_the_bands_against_the_Fermi_level_eV": [-0.17, -0.24, -0.33, -0.41, -0.48, -0.53, -0.54, -0.4]}}, "r²SCAN+rVV10_structure": {"formula": "O96Hf24Zr24Pd56", "cell_A": [[5.245, 0.0, 0.0], [0.005, 15.105, 0.0], [-1.932, -3.89, 31.693]], "only_these_atoms_are_printed": "those within 4.5 Å of the defect", "the_emptied_site_x_y_z_A": [4.5, 0.88, 18.2], "atoms_x_y_z_A": "Zr 2.43 2.79 15.12; Hf 5.03 15.06 15.14; O 0.84 1.63 15.68; O 3.87 3.69 16.40; O 3.92 8.71 16.42; O 3.88 13.73 16.42; O 3.73 1.17 16.47; O 1.26 14.22 16.49; O 1.25 3.98 16.53; Hf 5.22 2.47 17.41; Hf 0.15 7.68 17.47; Hf 0.10 12.65 17.49; Zr 2.75 10.24 17.55; O 2.11 7.10 17.67; O 2.05 12.11 17.76; Zr 2.69 15.01 17.79; O 4.64 10.84 17.91; O 1.54 1.46 18.21; Pd 2.93 8.21 19.27; Pd 4.47 4.22 19.45; Pd 4.51 14.12 19.49; Pd 1.81 4.21 19.64; Pd 1.91 13.09 19.80; Pd 0.39 8.79 19.81; Pd 4.30 1.67 20.09; Pd 4.74 11.55 20.17; Pd 1.68 1.63 20.31; O 3.79 9.45 20.61; Pd 0.47 6.25 20.80; Pd 2.07 10.57 20.92; Pd 3.11 6.15 20.95; Pd 3.09 14.75 21.61; Pd 0.49 14.73 21.65; Pd 1.72 8.21 22.26; Pd 4.33 8.23 22.29; Pd 4.40 12.50 22.53; Pd 1.78 12.57 22.61; Pd 0.47 10.30 23.58; Pd 3.09 10.29 23.64"}, "notes_on_the_results": {"doubts": ["In the capacitor that it's compared with, the bottom electrode's planes 1, 2, 3 and 4, counted from the film, rearranged, with atoms up to 0.5 Å (rms) from its crystal's sites.", "In the capacitor that it's compared with, the top electrode's planes 1, 2, 3 and 4, counted from the film, rearranged, with atoms up to 0.5 Å (rms) from its crystal's sites.", "Atoms near the defect ended up to 1.8 Å from their sites, so the energy includes their moving, and it may be spread over several sites."]}, "run_times": ["r²SCAN+rVV10 relaxation of the film's bulk crystal in VASP (12 atoms): 974 s on 32 vCPUs (AMD EPYC).", "r²SCAN+rVV10, PBEsol, LDA, RPBE, TASK band edges of the film's bulk crystal in VASP (12 atoms): 110 s on 32 vCPUs (AMD EPYC).", "HSE06 band edges of the film's bulk crystal in VASP (12 atoms): 2,856 s on 32 vCPUs (AMD EPYC).", "r²SCAN+rVV10 Berry phases and PBEsol optical permittivity of the film's bulk crystal in VASP (12 atoms): 1,084 s on 32 vCPUs (AMD EPYC).", "r²SCAN+rVV10 relaxation of an electrode's bulk crystal in VASP (4 atoms): 240 s on 16 vCPUs (AMD EPYC).", "search for an interface's structure with the learned potential PET-MAD, 2 runs (128 atoms): 797 to 863 s each on 32 vCPUs (AMD EPYC, Intel Xeon).", "first relaxation of a capacitor with the learned potential PET-MAD, 8 runs (164 to 200 atoms): 34 to 61 s each on 8 vCPUs (AMD EPYC, Intel Xeon).", "r²SCAN+rVV10 relaxation of a capacitor in VASP, with steps from PET-MAD, 12 runs (164 to 200 atoms): 2,145 to 7,116 s each on 32 vCPUs (AMD EPYC, Intel Xeon).", "search for a defect's site with the learned potential PET-MAD (200 atoms): 290 s on 32 vCPUs (Intel Xeon).", "r²SCAN+rVV10 single point of a capacitor in VASP, with Bader charges by critic2, 2 runs (200 atoms): 1,798 to 2,290 s each on 32 vCPUs (AMD EPYC, Intel Xeon).", "PBEsol, LDA, RPBE single points of a capacitor in VASP, 2 runs (200 atoms): 1,443 to 2,923 s each on 32 vCPUs (AMD EPYC).", "PBEsol single point of a capacitor in VASP, 2 runs (200 atoms): 1,781 to 3,271 s each on 32 vCPUs (AMD EPYC, Intel Xeon).", "r²SCAN+rVV10 single point of a capacitor with spin in VASP, 2 runs (200 atoms): 3,499 to 3,513 s each on 32 vCPUs (AMD EPYC, Intel Xeon).", "tighter r²SCAN+rVV10 single point of a capacitor with spin in VASP (200 atoms): 8,629 s on 32 vCPUs (AMD EPYC).", "TASK single point of a capacitor in VASP (200 atoms): 1,651 s on 32 vCPUs (Intel Xeon).", "r²SCAN+rVV10 band edges and Berry phase of a crystal that repeats the film's middle in VASP (12 atoms): 117 s on 32 vCPUs (Intel Xeon)."]}